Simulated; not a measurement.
{"material": "I4₁/amd HfSiO₄(101) on I-42m Ag₂ZnSnS₄(103)", "family": "junctions of semiconductors and insulators", "design": {"substrate": "Ag2ZnSnS4", "film": "HfSiO4", "fit": 1}, "method": "One abrupt interface between two stoichiometric slabs in vacuum, at 0 K, with the film strained to the substrate. Indices are on the axes of each space group's standard setting. Each crystal was relaxed beforehand in r²SCAN+rVV10 in VASP. The learned potential PET-MAD ranked its faces and endings, and with D3 chose the arrangement, and but for magnetic metals and some other magnets set the film's thinning and inner displacements and each slab's far face, which DFT holds as they are. r²SCAN+rVV10 in our DFT code (PAW, 480 eV, dipole correction) relaxed up to 6 Å on each side of the interface, and the same atoms of each slab alone, for up to three pairs of endings. The values are those of the pair with the highest work of separation less the cost of its two cuts, which is the potential's less what the bare slabs gain in DFT. Band edges are those of the unstrained bulk crystals in HSE06, plus any spin–orbit shift from r²SCAN in VASP, lined up by the atoms' potentials in each slab's middle, and followed to the interface along any field there.", "check_against_measurements": {"summary": "The valence offsets were compared with published measurements on 103 pairs, whatever face was measured, and the conduction offsets on 40, many of them derived from measured gaps. They were 0.91 and 0.93 eV off (root mean square). Half of the valence offsets were within 0.38 eV, but 19 missed by over 1 eV, and the worst by 3.9 eV. Sorted afterwards, those with a face that is said to be made neutral by a partly filled plane, or with a warning of a field, did no better than predicting no change, and those with a gap of over 6 eV were about 1.2 eV off. The work and the dipole are unchecked. About a fifth of the library was added after this comparison: most of its magnets, ordered alloys and semimetals, every crystal of over 24 atoms, and those with Pr, Nd or a noble gas.", "properties": {"valence offset": {"bar": "missed, with a mean error in a change of 0.92 eV, against a bar of 0.35 and 1.76 for predicting no change", "least_change_taken_as_resolved": "0.95 eV"}, "conduction offset": {"bar": "missed, with a mean error in a change of 0.70 eV, against a bar of 0.35 and 1.42 for predicting no change", "least_change_taken_as_resolved": "0.95 eV"}}}, "known_limit": "Our DFT code often warns that a k-mesh, which is shifted off Γ, lacks the crystal's symmetry. For 107 bulk crystals with that warning, the HSE06 gaps were within 0.1 eV of VASP's. Its effect on the slabs is untested.", "warnings": ["Nothing tests how far the two crystals would react in time, or whether this interface could be grown. Other faces, endings or oxygen contents can give very different values."], "caution": "Some of these results are doubtful; see the notes after them.", "substrate": {"formula": "Ag2ZnSnS4", "space_group": "I-42m", "lattice_lengths_A": [5.451, 5.451, 12.152], "face": "(103)", "cells_in_the_ending": 1, "outer_planes_before_relaxing": "Ag, S at 0.5 Å, Zn at 0.8 Å, S at 1.1 Å", "on_the_relaxed_bare_face": "each element's outermost atom lies at a depth of 0.0 Å for S, 0.5 Å for Ag, 0.8 Å for Zn and 2.1 Å for Sn", "hse06_gap_eV": 1.32, "r2scan_rvv10_gap_without_spin_orbit_coupling_eV": 0.64, "spin_orbit_coupling_included": true, "bare_ionisation_energy_eV": 6.08, "bare_electron_affinity_eV": 4.75}, "film": {"formula": "HfSiO4", "space_group": "I4_1/amd", "lattice_lengths_A": [6.557, 6.557, 5.963], "face": "(101)", "cells_in_the_ending": 1, "outer_planes_before_relaxing": "Hf, O₃ at 0.4 Å, SiO at 1.1 Å, SiO at 2.2 Å", "on_the_relaxed_bare_face": "each element's outermost atom lies at a depth of 0.0 Å for O, 0.2 Å for Hf and 0.8 Å for Si", "note": "The lattice lengths are the unstrained crystal's, and the bare levels the strained film's.", "hse06_gap_eV": 7.29, "r2scan_rvv10_gap_without_spin_orbit_coupling_eV": 6.06, "spin_orbit_coupling_included": true, "bare_ionisation_energy_eV": 7.11, "bare_electron_affinity_eV": -0.18}, "fit": "2 cells of HfSiO₄(101) on 1 of Ag₂ZnSnS₄(103), with [1-1-1] along [010], in 55.5 Å² and 176 atoms; the film is strained by +0.2% and −4.7% in the plane and +2.2% along its normal", "values": {"valence_offset_eV": -1.9, "conduction_offset_eV": 4.06, "work_of_separation_J_per_m2": 1.22, "shortest_distance_across_A": 2.02, "interface_dipole_eV": -0.87, "alignment": "straddling (type I), with the lower conduction edge in Ag₂ZnSnS₄ and the higher valence edge in Ag₂ZnSnS₄"}, "standard_errors": {"work_of_separation_J_per_m2": 0.01, "valence_offset_eV": 0.37, "conduction_offset_eV": 0.37, "interface_dipole_eV": 0.41, "shortest_distance_across_A": 0.06}, "definitions": {"valence_offset_eV": "The film's valence edge less the substrate's.", "conduction_offset_eV": "The film's conduction edge less the substrate's.", "work_of_separation_J_per_m2": "The energy to part the interface into two relaxed slabs, with the film still strained.", "shortest_distance_across_A": "The shortest distance between an atom of the substrate and one of the film.", "interface_dipole_eV": "How far joining raises the film's levels against the substrate's, from where a common vacuum level puts them.", "standard_errors": "Rough allowances for tied endings, a field in a slab, charge in r²SCAN's bands or a semimetal's gap on the k-mesh. They aren't statistical, and leave out the method's own error."}, "search": ["the learned potential PET-MAD, with D3's dispersion, relaxed 64 placings of 2 pairs of endings, and has a work of separation of 1.23 J/m² for this one", "Ag₂ZnSnS₄ ends, before relaxing and in one cell of its face, in Ag, S at 0.5 Å, Zn at 0.8 Å, S at 1.1 Å", "HfSiO₄ ends, before relaxing and in one cell of its face, in Hf, O₃ at 0.4 Å, SiO at 1.1 Å, SiO at 2.2 Å"], "other_endings": ["in the same DFT with Ag₂ZnSnS₄ ending in SnS, S at 0.6 Å, Ag at 1.1 Å, S at 1.6 Å, which ranks 0.02 J/m² behind: valence offset −2.64 eV, conduction offset +3.32 eV, dipole −1.70 eV and work of separation 1.20 J/m², with a bare ionisation energy of 6.16 eV for Ag₂ZnSnS₄ and O–Sn nearest across (its joined cell's furthest atom, of S, moved 0.51 Å; less sure, for a field in a slab)", "another pair of endings ties with the first, in this ranking or in the potential's alone, so its values could have come first"], "bonding": "shortest distance across 2.02 Å (O–Zn, the film's atom first); contacts within 1.17 times their covalent radii and 0.7 Å of both atoms' shortest: O–Zn 1.8 per nm² at 2.02 Å, O–Ag 3.6 per nm² at 2.25–2.42 Å, Hf–S 3.6 per nm² at 2.53–2.63 Å", "structure": {"cell_A": [[5.451, 0.0, 0.0], [-2.725, 10.186, 0.0], [0.0, 0.0, 60.48]], "symbols": "S Sn S Ag S Zn S Ag S Sn S Ag S Zn S Ag S Sn S Ag S Zn S Ag S Sn S Ag S Zn S Ag S Sn S Ag S Zn S Ag S Sn S Ag S Zn S Ag S Sn S Ag S Zn S Ag Hf O O O O Si Si O O O O Hf Hf O O O O Si Si O O O O Hf Hf O O O O Si Si O O O O Hf Hf O O O O Si Si O O O O Hf Hf O O O O Si Si O O O O Hf Hf O O O O Si Si O O O O Hf Hf O O O O Si Si O O O O Hf Hf O O O O Si Si O O O O Hf Hf O O O O Si Si O O O O Hf Hf O O O O Si Si O O O O Hf", "substrate_atoms": 56, "positions_from_the_learned_potential_A": [[3.98, 4.01, 7.88], [-0.41, 2.15, 8.76], [4.25, 0.05, 8.12], [2.4, 8.39, 9.45], [1.23, 6.18, 9.34], [2.66, 4.42, 9.73], [1.51, 2.34, 10.17], [3.0, 0.23, 10.34], [-1.29, 8.51, 11.17], [0.01, 6.47, 11.37], [4.01, 4.55, 11.68], [-0.03, 2.52, 12.2], [4.12, 0.4, 12.68], [2.73, 8.68, 13.02], [1.4, 6.78, 13.35], [2.73, 4.69, 13.83], [1.33, 2.64, 14.35], [2.73, 0.69, 14.64], [-1.4, 8.92, 14.93], [0.0, 6.87, 15.46], [4.12, 4.77, 15.94], [0.0, 2.87, 16.27], [4.12, 0.97, 16.6], [2.73, 9.06, 17.08], [1.33, 7.02, 17.61], [2.73, 5.06, 17.9], [1.33, 3.11, 18.18], [2.73, 1.06, 18.71], [-1.33, 9.15, 19.19], [0.0, 7.25, 19.52], [-1.33, 5.35, 19.85], [0.0, 3.25, 20.33], [4.05, 1.2, 20.86], [2.73, 9.44, 21.15], [1.33, 7.48, 21.44], [2.73, 5.44, 21.96], [1.4, 3.34, 22.44], [2.73, 1.44, 22.77], [-1.33, 9.72, 23.1], [0.0, 7.62, 23.58], [-1.4, 5.58, 24.11], [0.0, 3.62, 24.4], [4.08, 1.64, 24.68], [-2.57, 9.9, 25.37], [1.42, 7.77, 25.66], [2.69, 5.85, 25.99], [1.51, 3.87, 26.28], [2.8, 1.73, 26.9], [-1.39, 9.94, 27.6], [-0.04, 7.94, 27.59], [-1.37, 5.92, 27.85], [-0.14, 3.69, 28.09], [4.16, 1.83, 29.03], [2.6, 10.08, 29.46], [1.45, 8.0, 29.44], [3.01, 5.66, 29.99], [1.52, 3.91, 52.4], [2.91, 2.51, 52.58], [0.45, 5.57, 52.6], [3.1, 5.15, 52.03], [-0.01, 2.8, 51.7], [0.05, 6.9, 51.81], [2.99, 5.04, 50.46], [1.68, 4.05, 50.36], [-0.09, 6.82, 50.12], [4.21, 4.45, 49.62], [2.7, 6.37, 49.62], [0.21, 2.99, 49.37], [-1.03, 6.17, 48.25], [0.47, 4.73, 47.9], [1.96, 2.82, 47.9], [4.75, 2.34, 47.63], [3.05, 5.11, 47.12], [1.75, 4.19, 47.09], [4.64, 2.24, 46.01], [-0.76, 6.4, 45.98], [1.63, 4.09, 45.48], [1.84, 6.79, 45.2], [4.41, 3.58, 45.16], [3.33, 5.35, 44.87], [0.68, 3.38, 43.73], [3.54, 7.03, 43.4], [-0.39, 5.15, 43.43], [2.38, 4.64, 43.12], [4.77, 2.33, 42.62], [-0.62, 6.5, 42.59], [2.27, 4.54, 41.5], [0.97, 3.62, 41.47], [-0.74, 6.4, 40.97], [3.56, 4.01, 40.69], [2.04, 5.89, 40.66], [-0.4, 2.56, 40.36], [3.77, 5.69, 39.22], [-0.19, 4.25, 38.9], [1.33, 2.36, 38.93], [0.01, 6.95, 38.62], [2.41, 4.63, 38.11], [1.1, 3.71, 38.08], [-0.1, 6.85, 37.0], [-1.4, 5.92, 36.97], [0.99, 3.62, 36.46], [1.18, 6.31, 36.19], [3.78, 3.13, 36.19], [2.67, 4.87, 35.84], [0.05, 2.93, 34.72], [2.89, 6.59, 34.44], [-1.09, 4.65, 34.41], [1.66, 4.23, 34.0], [-0.01, 6.98, 33.71], [-1.32, 6.01, 33.6], [1.54, 4.12, 32.35], [0.27, 3.11, 32.34], [-1.4, 5.93, 32.01], [2.83, 3.53, 31.59], [1.22, 5.47, 31.51], [0.2, 7.22, 31.61], [2.88, 9.0, 52.4], [-1.17, 7.6, 52.58], [4.54, 0.47, 52.6], [1.74, 0.05, 52.03], [1.36, 7.9, 51.7], [4.13, 1.81, 51.81], [-1.1, 10.13, 50.46], [-2.41, 9.15, 50.36], [4.0, 1.72, 50.12], [0.12, 9.54, 49.62], [1.34, 1.27, 49.62], [1.57, 8.08, 49.37], [3.06, 1.08, 48.25], [1.83, 9.83, 47.9], [3.32, 7.91, 47.9], [0.66, 7.43, 47.63], [1.69, 0.02, 47.12], [-2.34, 9.29, 47.09], [0.55, 7.33, 46.01], [3.33, 1.31, 45.98], [-2.46, 9.19, 45.48], [0.47, 1.7, 45.2], [0.32, 8.67, 45.16], [1.97, 0.26, 44.87], [2.04, 8.48, 43.73], [2.18, 1.94, 43.4], [3.69, 0.06, 43.43], [-1.71, 9.74, 43.12], [0.69, 7.42, 42.62], [3.47, 1.4, 42.59], [-1.82, 9.64, 41.5], [2.33, 8.71, 41.47], [3.35, 1.31, 40.97], [-0.53, 9.1, 40.69], [0.68, 0.79, 40.66], [0.97, 7.65, 40.36], [2.4, 0.6, 39.22], [1.18, 9.34, 38.9], [2.69, 7.46, 38.93], [4.1, 1.86, 38.62], [-1.68, 9.72, 38.11], [2.46, 8.8, 38.08], [3.99, 1.75, 37.0], [2.69, 0.83, 36.97], [2.37, 8.71, 36.46], [-0.18, 1.22, 36.19], [-0.31, 8.22, 36.19], [-1.4, 9.97, 35.85], [1.42, 8.04, 34.74], [1.55, 1.52, 34.46], [0.3, 9.76, 34.45], [-2.35, 9.36, 34.01], [4.1, 1.85, 33.7], [2.78, 0.92, 33.62], [-2.47, 9.22, 32.37], [1.68, 8.24, 32.49], [2.64, 0.82, 32.04], [-1.27, 8.54, 31.56], [5.33, 0.31, 31.43], [4.16, 2.07, 31.54]], "relaxed_positions_A": [[3.98, 4.01, 7.88], [-0.41, 2.15, 8.76], [4.25, 0.05, 8.12], [2.4, 8.39, 9.45], [1.23, 6.18, 9.34], [2.66, 4.42, 9.73], [1.51, 2.34, 10.17], [3.0, 0.23, 10.34], [-1.29, 8.51, 11.17], [0.01, 6.47, 11.37], [4.01, 4.55, 11.68], [-0.03, 2.52, 12.2], [4.12, 0.4, 12.68], [2.73, 8.68, 13.02], [1.4, 6.78, 13.35], [2.73, 4.69, 13.83], [1.33, 2.64, 14.35], [2.73, 0.69, 14.64], [-1.4, 8.92, 14.93], [0.0, 6.87, 15.46], [4.12, 4.77, 15.94], [0.0, 2.87, 16.27], [4.12, 0.97, 16.6], [2.73, 9.06, 17.08], [1.33, 7.02, 17.61], [2.73, 5.06, 17.9], [1.33, 3.11, 18.18], [2.73, 1.06, 18.71], [-1.33, 9.15, 19.19], [0.0, 7.25, 19.52], [-1.33, 5.35, 19.85], [0.0, 3.25, 20.33], [4.05, 1.2, 20.86], [2.73, 9.44, 21.15], [1.33, 7.48, 21.44], [2.73, 5.44, 21.96], [1.4, 3.34, 22.44], [2.73, 1.44, 22.77], [-1.33, 9.72, 23.1], [0.0, 7.62, 23.58], [-1.4, 5.58, 24.11], [0.0, 3.62, 24.4], [4.07, 1.65, 24.69], [-2.56, 9.92, 25.36], [1.42, 7.79, 25.65], [2.67, 5.85, 25.98], [1.5, 3.87, 26.29], [2.8, 1.74, 26.9], [-1.38, 9.95, 27.6], [-0.04, 7.95, 27.58], [-1.38, 5.95, 27.84], [-0.16, 3.73, 28.1], [4.18, 1.83, 29.02], [2.61, 10.07, 29.47], [1.46, 7.99, 29.43], [3.1, 5.59, 30.01], [1.52, 3.91, 52.4], [2.91, 2.51, 52.59], [0.45, 5.57, 52.6], [3.1, 5.15, 52.04], [-0.01, 2.8, 51.71], [0.05, 6.9, 51.81], [2.99, 5.04, 50.47], [1.68, 4.05, 50.37], [-0.09, 6.82, 50.12], [4.21, 4.45, 49.62], [2.7, 6.37, 49.62], [0.21, 2.99, 49.37], [-1.03, 6.17, 48.25], [0.47, 4.74, 47.91], [1.96, 2.82, 47.9], [4.75, 2.34, 47.64], [3.05, 5.11, 47.13], [1.75, 4.19, 47.1], [4.64, 2.24, 46.02], [-0.76, 6.41, 45.99], [1.63, 4.09, 45.48], [1.84, 6.79, 45.2], [4.41, 3.58, 45.17], [3.33, 5.35, 44.87], [0.68, 3.38, 43.74], [3.54, 7.03, 43.41], [-0.39, 5.15, 43.44], [2.38, 4.64, 43.13], [4.77, 2.33, 42.62], [-0.62, 6.5, 42.59], [2.27, 4.54, 41.51], [0.97, 3.62, 41.48], [-0.74, 6.4, 40.97], [3.56, 4.01, 40.69], [2.04, 5.89, 40.66], [-0.4, 2.56, 40.37], [3.77, 5.69, 39.23], [-0.19, 4.25, 38.9], [1.33, 2.36, 38.93], [0.01, 6.95, 38.62], [2.41, 4.63, 38.11], [1.1, 3.71, 38.08], [-0.1, 6.85, 37.0], [-1.4, 5.92, 36.97], [0.99, 3.62, 36.46], [1.19, 6.31, 36.19], [3.78, 3.13, 36.19], [2.67, 4.87, 35.84], [0.05, 2.93, 34.73], [2.89, 6.59, 34.45], [-1.09, 4.65, 34.42], [1.66, 4.23, 33.99], [-0.01, 6.98, 33.71], [-1.31, 6.02, 33.61], [1.53, 4.12, 32.34], [0.26, 3.11, 32.33], [-1.4, 5.94, 32.02], [2.83, 3.54, 31.59], [1.21, 5.47, 31.51], [0.2, 7.22, 31.61], [2.88, 9.0, 52.4], [-1.17, 7.6, 52.59], [4.54, 0.47, 52.6], [1.74, 0.05, 52.04], [1.36, 7.9, 51.71], [4.13, 1.81, 51.81], [-1.1, 10.13, 50.47], [-2.41, 9.15, 50.37], [4.0, 1.72, 50.12], [0.12, 9.54, 49.62], [1.34, 1.27, 49.62], [1.57, 8.08, 49.37], [3.06, 1.08, 48.25], [1.83, 9.83, 47.91], [3.32, 7.91, 47.9], [0.66, 7.43, 47.64], [1.69, 0.02, 47.13], [-2.34, 9.29, 47.1], [0.55, 7.33, 46.02], [3.33, 1.31, 45.99], [-2.46, 9.19, 45.48], [0.47, 1.7, 45.2], [0.32, 8.68, 45.17], [1.97, 0.26, 44.87], [2.04, 8.48, 43.74], [2.18, 1.94, 43.41], [3.69, 0.06, 43.44], [-1.71, 9.74, 43.13], [0.69, 7.42, 42.62], [3.47, 1.41, 42.59], [-1.82, 9.64, 41.51], [2.33, 8.71, 41.48], [3.35, 1.31, 40.97], [-0.53, 9.1, 40.69], [0.68, 0.79, 40.66], [0.97, 7.66, 40.37], [2.4, 0.6, 39.23], [1.18, 9.34, 38.9], [2.69, 7.46, 38.93], [4.1, 1.86, 38.62], [-1.68, 9.73, 38.11], [2.46, 8.8, 38.08], [3.99, 1.75, 37.0], [2.69, 0.83, 36.97], [2.37, 8.71, 36.46], [-0.18, 1.22, 36.2], [-0.31, 8.23, 36.2], [-1.4, 9.97, 35.86], [1.42, 8.04, 34.74], [1.55, 1.52, 34.47], [0.31, 9.76, 34.46], [-2.34, 9.36, 34.01], [4.1, 1.86, 33.7], [2.78, 0.93, 33.62], [-2.47, 9.22, 32.37], [1.67, 8.24, 32.49], [2.63, 0.83, 32.04], [-1.28, 8.54, 31.55], [5.32, 0.31, 31.45], [4.16, 2.07, 31.54]], "largest_force_eV_per_A": 0.044}, "notes_on_the_results": {"warnings": ["The slab of HfSiO₄ carries a field, by which its levels are put 0.13 eV higher at the interface than in its middle. The values are less sure for that.", "In the slab of HfSiO₄, the elements' potentials have shifted from the bulk's by amounts that differ by 0.27 eV, and their mean places its edges."]}, "run_times": ["structure search with the learned potential PET-MAD and D3 (176 atoms): 558 s on 16 vCPUs (AMD EPYC).", "r²SCAN+rVV10 potentials and edges of a bulk crystal in our DFT code, 2 runs (8 to 12 atoms): 5 to 7 s each on 16 vCPUs (AMD EPYC).", "HSE06 band edges of a bulk crystal in our DFT code, 2 runs (8 to 12 atoms): 12 to 29 s each on 16 vCPUs (AMD EPYC, Intel Xeon).", "r²SCAN+rVV10 relaxation of a slab in our DFT code, 5 runs (56 to 176 atoms): 62 to 1,634 s each on 16 vCPUs (AMD EPYC, Intel Xeon).", "r²SCAN+rVV10 single point of a slab in our DFT code, 5 runs (56 to 176 atoms): 32 to 203 s each on 16 vCPUs (AMD EPYC, Intel Xeon)."]}